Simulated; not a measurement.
{"reaction": "BBr2F + HF → BBrF2 + HBr", "what": "Protolysis in the gas: the F of HF takes the place of Br on B, and that leaves with its H.", "about": "One reaction of two uncharged molecules in the gas. The first is a precursor for atomic layer or chemical vapour deposition, a fragment of one or the product of its earlier exchanges, and the other a co-reactant, etchant, by-product or radical that it may meet. Such reactions run where doses overlap, and are only analogues of those on a surface. The reaction was listed by rule, so the same pair may react faster in another way, and its molecules may never have been made. Each is taken as a monomer, though some, such as BH3 and many of Al's, dimerise. Formulas show which atoms are joined, and no multiple bonds.", "method": {"program": "PySCF 2.15.1, in Gaussian basis sets with density fitting. Elements beyond Kr have scalar-relativistic core potentials, and lighter ones no relativity.", "search": "The learned potential OrbMol-v2 searched each molecule's shapes, conformers and spins. It sought the path from random guesses with the bonds half made, and by drawing the free molecules together, and followed each saddle down on both sides. Isomers of one complex are taken to interconvert freely.", "structures": "The lowest few forms of each molecule and the lowest path's saddles were relaxed in ωB97X-D3(BJ), in def2-TZVP with def2-SVP on C and H. So were that path's intermediates, and the reactants' complex and the deepest one where the potential binds them by over 34 kJ/mol, in one whole spin. That functional also gave the harmonic vibrations (by finite differences), the dipoles, the Mayer bond orders and the Hirshfeld charges, whose free atoms are spherical, spin-restricted Hartree–Fock ones.", "energies": "Single points on those structures in def2-TZVPD, with no counterpoise correction. ωB97M-V is the main method, and each molecule has the spin that is lowest in it. Open shells are unrestricted, and so is a singlet saddle, pair's complex or molecule with a partly filled d shell, where ωB97X-D3(BJ) finds that lower. Those states were tested for stability only in that functional, from which the others start. The d⁰ molecules of Cr, Ru and Os were tested too, unless a doubt says otherwise, but are taken as open shells only where all four functionals prefer that by 8 kJ/mol or more, since exact exchange favours it. Other singlet molecules are restricted and untested. r²SCAN has no exact exchange, and usually puts barriers too low. Spin–orbit coupling is left out, but for the levels of free O, OH and halogen atoms, which are from separate first-order PBE0 runs in our DFT code.", "CCSD(T)": "On restricted Hartree–Fock orbitals with a frozen core, in def2-TZVPP, plus MP2's change on going to def2-QZVPP. It isn't extrapolated to a complete basis. Transition metals' outer s and p shells, and the d shells of Ga to Br and In to I, are correlated in these valence bases with no counterpoise correction, which overbinds their saddles and complexes (by up to 26 kJ/mol, or 39%, in a few tests in MP2).", "thermal_terms": "Ideal gases at 1 bar, of rigid rotors with unscaled harmonic vibrations, each in one conformer. The entropy of modes under about 100 cm⁻¹ is damped by Grimme's formula. All the methods share these terms.", "rates": "Transition-state theory from the free reactants over each saddle, with Eckart's tunnelling. That is in series with their meeting, as hard spheres 5 Å across, and with the products' parting, by detailed balance with such a meeting (or for a single product, with its falling apart at kT/h). They're forward rates, in the limit of high pressure, with any complex in a steady state. An error of 10 kJ/mol changes one eightfold at 300 °C. The shared entropies' error can be tenfold too, and isn't in the spread."}, "known_errors": ["Against measurements on small molecules, ωB97M-V missed three of our five marks. Its reaction enthalpies are off by 7 kJ/mol on average (8%) in 27 cases with no transition metal, which passed, and by 20 (24%) in 14 with one, which missed. Its 16 rates of abstraction are off threefold on average, which passed. Its 12 other rates are off twentyfold, and their changes between like cases by 106%, which missed. The worst are its only two of transition metals: Ti(NMe2)4 with NH3 is ten million times too slow, for no known reason, and Fe(CO)4 with H2, which changes spin, 20,000 times too fast. Its 20 activation energies are off by 7 kJ/mol (42%), which missed. In that order CCSD(T), which lacks that Ti case, is off by 6%, 16%, elevenfold, eightfold and 21%. Four more cases have no calculated rate. Nearly all the rates are of silanes and germanes, and none is of Mo, W, Ru, Rh or Ir, nor of an exchange between centres, a silylation, an addition to an oxo or a transfer of O.", "In 47 random cases with a rate, most of them small, a separate search from other random starts gave one over ten times higher in 1 (2%), by 300,000 times, and over ten times lower in 2.", "DFT refines only the potential's lowest saddle for a stage, unless that fails. "], "molecules": {"BBr2F": {"spin": "singlet", "reacting_bonds": ["B–Br 1.90 Å, order 1.34"], "charges_e": ["B +0.20"], "dipole_D": 0.29, "symmetry_number": 2}, "HF": {"spin": "singlet", "reacting_bonds": ["H–F 0.93 Å, order 0.97"], "dipole_D": 1.9, "symmetry_number": 1}, "BBrF2": {"spin": "singlet", "reacting_bonds": ["B–F 1.32 Å, order 1.27"], "charges_e": ["B +0.32"], "dipole_D": 0.25, "symmetry_number": 2}, "HBr": {"spin": "singlet", "reacting_bonds": ["H–Br 1.42 Å, order 0.99"], "dipole_D": 0.95, "symmetry_number": 1}}, "reaction_enthalpy_at_298_K_kJ_mol": {"ωB97M-V": -78.6, "PW6B95-D3(BJ)": -77.5, "PBE0-D3(BJ)": -71.5, "r²SCAN-D4": -78.1, "CCSD(T)": -74.2, "range": "7.1 kJ/mol, 9% of their mean size", "signs": "agree"}, "of_which_zero_point_kJ_mol": -2.8, "reaction_entropy_at_298_K_J_mol_K": 1.8, "ωB97M-V_reaction_free_energy_at_1_bar_kJ_mol": {"100 °C": -79.3, "200 °C": -79.4, "300 °C": -79.3, "400 °C": -79.3}, "paths": [{"whole_spin": "singlet", "tries": 192, "path": "The lowest found. A lower one may exist.", "stages": [{"saddle_between": "the reactants' complex and the products' complex, by descents in DFT", "imaginary_mode_cm-1": "914i", "enthalpy_over_the_free_reactants_at_298_K_kJ_mol": {"ωB97M-V": 41.3, "PW6B95-D3(BJ)": 43.2, "PBE0-D3(BJ)": 37.0, "r²SCAN-D4": 27.3, "CCSD(T)": 53.7, "range": "26.4 kJ/mol, 65% of their mean size", "signs": "agree"}, "of_which_zero_point_kJ_mol": -3.5, "entropy_at_298_K_J_mol_K": -137.9, "parting": ["B–Br 2.19 Å, order 0.79", "H–F 1.16 Å, order 0.43"], "forming": ["B–F 1.54 Å, order 0.72", "H–Br 1.71 Å, order 0.49"], "charge_on_the_first_reactants_atoms_e": -0.1, "structure_Å": "F 0.00 0.00 0.00; B 1.10 -0.61 -0.39; Br 1.69 -2.21 0.50; Br 2.72 0.84 -0.66; F 1.09 -0.79 -1.92; H 1.94 0.00 -1.92"}]}], "rates": {"°C": [100, 200, 300, 400], "log10_rate_constant_cm3_per_molecule_and_s": {"ωB97M-V": [-19.1, -17.8, -17.0, -16.3], "PW6B95-D3(BJ)": [-19.4, -18.1, -17.1, -16.4], "PBE0-D3(BJ)": [-18.5, -17.4, -16.6, -16.0], "r²SCAN-D4": [-17.2, -16.3, -15.7, -15.2], "CCSD(T)": [-20.9, -19.2, -18.1, -17.3], "range": [3.7, 2.9, 2.4, 2.1]}, "ωB97M-V_log10_chance_per_collision": [-9.9, -8.6, -7.8, -7.1], "ωB97M-V_limited_at_300_°C_by": "a saddle", "ωB97M-V_tunnelling_factor_at_the_highest_saddle": [1.8, 1.4, 1.3, 1.2]}, "run_times": ["search over shapes, conformers and spins, with the learned potential OrbMol-v2, 4 runs (2 to 4 atoms): 12 to 15 s each on 4 vCPUs (AMD EPYC).", "ωB97X-D3(BJ) relaxations and vibrations, and single points in four functionals, in PySCF (4 atoms): 109 s on 8 vCPUs (AMD EPYC).", "ωB97X-D3(BJ) relaxations and vibrations, and single points in four functionals, in PySCF, 3 runs (2 to 4 atoms): 10 to 70 s each on 4 vCPUs (AMD EPYC).", "search for a reaction's path, with the learned potential OrbMol-v2, 2 runs (6 atoms): 112 to 159 s each on 16 vCPUs (AMD EPYC).", "ωB97X-D3(BJ) saddle search and vibrations, and single points in four functionals, in PySCF (6 atoms): 638 s on 8 vCPUs (AMD EPYC).", "CCSD(T) in a triple-zeta basis, and MP2 in that and a quadruple-zeta one, in PySCF, 2 runs (4 to 6 atoms): 74 to 469 s each on 8 vCPUs (AMD EPYC).", "CCSD(T) in a triple-zeta basis, and MP2 in that and a quadruple-zeta one, in PySCF, 3 runs (2 to 4 atoms): 4 to 81 s each on 4 vCPUs (AMD EPYC)."]}